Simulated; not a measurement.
{"series": "Selective deposition: each precursor on a layer of SiPh(OMe)₃ [trimethoxy(phenyl)silane] on amorphous Al₂O₃ with 7.2 OH per nm²", "what_changes": "the precursor", "about": "These values are gathered from the members' own records, and the series may have further members that aren't given here. A pair of members is compared in the methods that have both. The methods disagree on it if two put it in opposite orders, each by more than any stated margin, and it's otherwise too close to tell if one is within that margin. Signs are counted likewise. A percentage is null where the mean size is within the margin. Agreement between methods doesn't show that they're right.", "quantities": [{"quantity": "the whole precursor's adsorption energy on the full layer, in eV", "methods_and_checks": ["Plane-wave PAW DFT on slabs in the DFT code. Learned potentials proposed the structures, r²SCAN+rVV10 converged them, and any other method is a single point on those. Energies have no zero-point terms. Each member has the fastest of its searched reactions, by transition-state theory at 250 °C and 10 Pa, so the sort can change along the series. A product can fall back until its by-product leaves, or until a further step uses it up, which is assumed to take a second. An H atom that splits off an arriving molecule on a metal is assumed not to return. The layer is one packing in a small periodic cell, on an ideal slab, and a missing molecule repeats in every cell. A real layer has a range of gaps, and boundaries and dirt, and can spread aside to make room. A co-reactant can also change it, as by hydrolysing a silane's remaining ligands. So these numbers don't say whether a real film grows. No barrier in a layer has been checked against a measurement. Forty cases on layers were searched again, from another seed and with twice the effort. In r²SCAN+rVV10, 76 bound states moved by 0.06 eV on average (5% of the binding), and three were lower by 0.2 to 0.9 eV. 126 reactions' tops moved by 0.15 eV (13% of their mean distance from the gas's level): 12 were lower by 0.2 to 1.3 eV, and 14 higher by 0.2 to 1.0. So the fastest rate at 250 °C moved over a hundredfold on 17 of 75 faces. Both searches share their potentials and their rules for sites, and can miss the same path. These are calculated steps on ideal slabs, and no forecast of whether or where a film grows, even where the methods agree. A rule that we built on such steps called 22 of 50 published cases of selective deposition rightly (44%), where always saying “no selectivity” gets 25."], "members": [{"member": "Mo(CO)₆ [hexacarbonylmolybdenum]", "r²SCAN+rVV10": -0.61, "rev-vdW-DF2": -0.44, "optB88-vdW": -0.77, "HSE06-D3(BJ)": -0.62, "ωB97M-V": -0.72}, {"member": "MoO₂Cl₂ [dichlorodioxomolybdenum]", "r²SCAN+rVV10": -0.85, "rev-vdW-DF2": -0.53, "optB88-vdW": -0.82, "HSE06-D3(BJ)": -0.93, "ωB97M-V": -0.88}]}, {"quantity": "the energy of the fastest reaction's top on the full layer, from the reactants, in eV", "methods_and_checks": ["Plane-wave PAW DFT on slabs in the DFT code. Learned potentials proposed the structures, r²SCAN+rVV10 converged them, and any other method is a single point on those. Energies have no zero-point terms. Each member has the fastest of its searched reactions, by transition-state theory at 250 °C and 10 Pa, so the sort can change along the series. A product can fall back until its by-product leaves, or until a further step uses it up, which is assumed to take a second. An H atom that splits off an arriving molecule on a metal is assumed not to return. The layer is one packing in a small periodic cell, on an ideal slab, and a missing molecule repeats in every cell. A real layer has a range of gaps, and boundaries and dirt, and can spread aside to make room. A co-reactant can also change it, as by hydrolysing a silane's remaining ligands. So these numbers don't say whether a real film grows. No barrier in a layer has been checked against a measurement. Forty cases on layers were searched again, from another seed and with twice the effort. In r²SCAN+rVV10, 76 bound states moved by 0.06 eV on average (5% of the binding), and three were lower by 0.2 to 0.9 eV. 126 reactions' tops moved by 0.15 eV (13% of their mean distance from the gas's level): 12 were lower by 0.2 to 1.3 eV, and 14 higher by 0.2 to 1.0. So the fastest rate at 250 °C moved over a hundredfold on 17 of 75 faces. Both searches share their potentials and their rules for sites, and can miss the same path. These are calculated steps on ideal slabs, and no forecast of whether or where a film grows, even where the methods agree. A rule that we built on such steps called 22 of 50 published cases of selective deposition rightly (44%), where always saying “no selectivity” gets 25."], "members": [{"member": "Mo(CO)₆ [hexacarbonylmolybdenum]", "note": "[C₈H₁₁O₂Si]* + Mo(CO)₆ → [C₈H₁₁O₂Si]Mo(CO)₅* + CO, where the inhibitor's group is in square brackets.", "r²SCAN+rVV10": 0.7, "rev-vdW-DF2": 0.89, "optB88-vdW": 0.54, "HSE06-D3(BJ)": 0.78, "ωB97M-V": 0.55}, {"member": "MoO₂Cl₂ [dichlorodioxomolybdenum]", "note": "O–H* + MoO₂Cl₂ → O–MoO₂Cl* + HCl.", "r²SCAN+rVV10": 0.04, "rev-vdW-DF2": 0.32, "optB88-vdW": 0.08, "HSE06-D3(BJ)": -0.01, "ωB97M-V": -0.11}]}, {"quantity": "the whole precursor's adsorption energy on the layer with one molecule missing, in eV", "methods_and_checks": ["Plane-wave PAW DFT on slabs in the DFT code. Learned potentials proposed the structures, r²SCAN+rVV10 converged them, and any other method is a single point on those. Energies have no zero-point terms. Each member has the fastest of its searched reactions, by transition-state theory at 250 °C and 10 Pa, so the sort can change along the series. A product can fall back until its by-product leaves, or until a further step uses it up, which is assumed to take a second. An H atom that splits off an arriving molecule on a metal is assumed not to return. The layer is one packing in a small periodic cell, on an ideal slab, and a missing molecule repeats in every cell. A real layer has a range of gaps, and boundaries and dirt, and can spread aside to make room. A co-reactant can also change it, as by hydrolysing a silane's remaining ligands. So these numbers don't say whether a real film grows. No barrier in a layer has been checked against a measurement. Forty cases on layers were searched again, from another seed and with twice the effort. In r²SCAN+rVV10, 76 bound states moved by 0.06 eV on average (5% of the binding), and three were lower by 0.2 to 0.9 eV. 126 reactions' tops moved by 0.15 eV (13% of their mean distance from the gas's level): 12 were lower by 0.2 to 1.3 eV, and 14 higher by 0.2 to 1.0. So the fastest rate at 250 °C moved over a hundredfold on 17 of 75 faces. Both searches share their potentials and their rules for sites, and can miss the same path. These are calculated steps on ideal slabs, and no forecast of whether or where a film grows, even where the methods agree. A rule that we built on such steps called 22 of 50 published cases of selective deposition rightly (44%), where always saying “no selectivity” gets 25."], "members": [{"member": "Mo(CO)₆ [hexacarbonylmolybdenum]", "r²SCAN+rVV10": -0.79, "rev-vdW-DF2": -0.65, "optB88-vdW": -1.0, "HSE06-D3(BJ)": -0.86, "ωB97M-V": -0.86}, {"member": "MoO₂Cl₂ [dichlorodioxomolybdenum]", "r²SCAN+rVV10": -1.41, "rev-vdW-DF2": -1.1, "optB88-vdW": -1.37, "HSE06-D3(BJ)": -1.57, "ωB97M-V": -1.49}]}, {"quantity": "the energy of the fastest reaction's top on the layer with one molecule missing, from the reactants, in eV", "methods_and_checks": ["Plane-wave PAW DFT on slabs in the DFT code. Learned potentials proposed the structures, r²SCAN+rVV10 converged them, and any other method is a single point on those. Energies have no zero-point terms. Each member has the fastest of its searched reactions, by transition-state theory at 250 °C and 10 Pa, so the sort can change along the series. A product can fall back until its by-product leaves, or until a further step uses it up, which is assumed to take a second. An H atom that splits off an arriving molecule on a metal is assumed not to return. The layer is one packing in a small periodic cell, on an ideal slab, and a missing molecule repeats in every cell. A real layer has a range of gaps, and boundaries and dirt, and can spread aside to make room. A co-reactant can also change it, as by hydrolysing a silane's remaining ligands. So these numbers don't say whether a real film grows. No barrier in a layer has been checked against a measurement. Forty cases on layers were searched again, from another seed and with twice the effort. In r²SCAN+rVV10, 76 bound states moved by 0.06 eV on average (5% of the binding), and three were lower by 0.2 to 0.9 eV. 126 reactions' tops moved by 0.15 eV (13% of their mean distance from the gas's level): 12 were lower by 0.2 to 1.3 eV, and 14 higher by 0.2 to 1.0. So the fastest rate at 250 °C moved over a hundredfold on 17 of 75 faces. Both searches share their potentials and their rules for sites, and can miss the same path. These are calculated steps on ideal slabs, and no forecast of whether or where a film grows, even where the methods agree. A rule that we built on such steps called 22 of 50 published cases of selective deposition rightly (44%), where always saying “no selectivity” gets 25."], "members": [{"member": "Mo(CO)₆ [hexacarbonylmolybdenum]", "note": "Mo(CO)₆ → Mo(CO)₅* + CO.", "r²SCAN+rVV10": 0.36, "rev-vdW-DF2": 0.56, "optB88-vdW": 0.18, "HSE06-D3(BJ)": 0.4, "ωB97M-V": 0.34}, {"member": "MoO₂Cl₂ [dichlorodioxomolybdenum]", "note": "O–H* + MoO₂Cl₂ → O–MoO₂Cl* + HCl. Somewhere on its path other bonds changed too, or an inhibitor was pushed up.", "r²SCAN+rVV10": -0.76, "rev-vdW-DF2": -0.53, "optB88-vdW": -0.74, "HSE06-D3(BJ)": -0.91, "ωB97M-V": -0.66}]}]}